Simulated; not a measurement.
{"material": "I4/mcm Ta₅Ge₃(110) on P4₂/nmc HfO₂(100)", "family": "metals on semiconductors and insulators", "design": {"substrate": "HfO2 P4_2/nmc", "film": "Ta5Ge3", "fit": 1}, "method": "One abrupt interface between two stoichiometric slabs in vacuum, at 0 K, with the film strained to the substrate. Indices are on the axes of each space group's standard setting. Each crystal was relaxed beforehand in r²SCAN+rVV10 in VASP. The learned potential PET-MAD ranked its faces and endings, and with D3 chose the arrangement, and but for magnetic metals and some other magnets set the film's thinning and inner displacements and each slab's far face, which DFT holds as they are. r²SCAN+rVV10 in our DFT code (PAW, 480 eV, dipole correction) relaxed up to 6 Å on each side of the interface, and the same atoms of each slab alone, for up to three pairs of endings. The values are those of the pair with the highest work of separation less the cost of its two cuts, which is the potential's less what the bare slabs gain in DFT. Band edges are those of the unstrained bulk crystals in HSE06, plus any spin–orbit shift from r²SCAN in VASP, lined up by the atoms' potentials in each slab's middle, and followed to the interface along any field there.", "check_against_measurements": {"summary": "The barriers were compared with published measurements on 249 pairs, whatever face was measured and with a pair's two barriers related by its measured gap, and were 0.45 eV off for electrons and 0.53 for holes (root mean square), with the largest misses on wide gaps. Their differences between two substrates under one metal beat predicting none, though for electrons only narrowly without the gaps of over 5 eV, but those between two metals on one substrate didn't: they were 0.44 eV off against 0.38, though 70% of those measured at 0.2 eV or more had the right sign. The works were compared with those of 62 pairs, mostly from liquid drops on ceramics or glass and then raised by 28% (the median by which the solid metals' calculated surface energies exceed their liquids' measured surface tensions), and were 0.76 J/m² too high on average, most of all on nitrides, SiC and diamond, and their differences were worse than predicting none (1.04 against 0.54 J/m²). The dipole is unchecked. Where two metals' barriers were calculated to differ by 0.65 eV or more, the measured difference was typically a third of that, so a ranking of metals is the calculation's, and may not hold in real contacts. The 25 electron barriers that were calculated at 0.6 eV or less, with 1.5 eV or more for holes, were 0.5 eV too low on average. About a fifth of the library was added after this comparison: most of its magnets, ordered alloys and semimetals, every crystal of over 24 atoms, and those with Pr, Nd or a noble gas. Eleven electron barriers with those metals, seven of them Cr's, were then 0.77 eV off, or 0.43 without Cr on BN, which was 2.2 eV too low. Three more were stopped unfinished.", "properties": {"electron barrier": {"bar": "missed, with an error in a change of substrate of 0.63 eV, against a bar of 0.40 and 1.31 for predicting no change", "least_change_taken_as_resolved": "0.65 eV"}, "hole barrier": {"bar": "missed, with an error in a change of substrate of 0.80 eV, against a bar of 0.40 and 1.71 for predicting no change", "least_change_taken_as_resolved": "0.8 eV"}}, "failed": {"a barrier's change between two metals on one substrate": "an error of 0.44 eV, against a bar of 0.40 and 0.38 for predicting no change", "work of separation": "an error in a change of 1.04 J/m², against a bar of 0.45 and 0.54 for predicting no change"}}, "known_limit": "Against measurements of liquid metals on crystals with a gap, this method's works of separation did worse than predicting no change. They are those of ideal, clean faces, and can be many times the measured ones, above all on diamond, SiC and nitrides.", "warnings": ["Nothing tests how far the two crystals would react in time, or whether this interface could be grown. Other faces, endings or oxygen contents can give very different values."], "substrate": {"formula": "HfO2", "space_group": "P4_2/nmc", "lattice_lengths_A": [3.564, 3.564, 5.152], "face": "(100)", "cells_in_the_ending": 1, "outer_planes_before_relaxing": "HfO₂, HfO₂ at 1.8 Å", "on_the_relaxed_bare_face": "each element's outermost atom lies at a depth of 0.0 Å for O and 0.3 Å for Hf", "hse06_gap_eV": 6.3, "r2scan_rvv10_gap_without_spin_orbit_coupling_eV": 5.16, "spin_orbit_coupling_included": true, "bare_ionisation_energy_eV": 7.19, "bare_electron_affinity_eV": 0.88}, "film": {"formula": "Ta5Ge3", "space_group": "I4/mcm", "lattice_lengths_A": [10.078, 10.078, 5.142], "face": "(110)", "cells_in_the_ending": 1, "outer_planes_before_relaxing": "Ta₂Ge, Ta₂ at 1.1 Å, Ta₂Ge₂ at 2.5 Å", "on_the_relaxed_bare_face": "each element's outermost atom lies at a depth of 0.0 Å for Ge and 0.2 Å for Ta", "note": "The lattice lengths are the unstrained crystal's, and the bare levels the strained film's.", "bare_work_function_eV": 4.11}, "fit": "2 cells of Ta₅Ge₃(110) on 4 of HfO₂(100), with [001] along [001], in 73.5 Å² and 196 atoms; the film is strained by +0.2% and +0.0% in the plane and +0.1% along its normal", "values": {"electron_barrier_eV": 2.02, "hole_barrier_eV": 4.28, "work_of_separation_J_per_m2": 2.51, "shortest_distance_across_A": 2.0, "interface_dipole_eV": 1.21}, "standard_errors": {}, "definitions": {"electron_barrier_eV": "The substrate's conduction edge less the Fermi level.", "hole_barrier_eV": "The Fermi level less the substrate's valence edge.", "work_of_separation_J_per_m2": "The energy to part the interface into two relaxed slabs, with the film still strained.", "shortest_distance_across_A": "The shortest distance between an atom of the substrate and one of the film.", "interface_dipole_eV": "How far joining raises the film's levels against the substrate's, from where a common vacuum level puts them."}, "search": ["the learned potential PET-MAD, with D3's dispersion, relaxed 30 placings of 3 pairs of endings, and has a work of separation of 2.65 J/m² for this one", "HfO₂ ends, before relaxing and in one cell of its face, in HfO₂, HfO₂ at 1.8 Å", "Ta₅Ge₃ ends, before relaxing and in one cell of its face, in Ta₂Ge, Ta₂ at 1.1 Å, Ta₂Ge₂ at 2.5 Å"], "other_endings": ["in the same DFT with Ta₅Ge₃ ending in Ge, Ta₂Ge at 1.1 Å, Ta₂ at 2.1 Å (the cut goes through a plane of Ge₂, and leaves it partly filled, with Ge), which ranks 0.74 J/m² behind: electron barrier 2.35 eV, hole barrier 3.96 eV, dipole +1.54 eV and work of separation 1.73 J/m², with a bare work function of 4.77 eV for Ta₅Ge₃ and Ta–O nearest across (its joined cell's furthest atom, of O, moved 1.10 Å)", "in the same DFT with Ta₅Ge₃ ending in Ge₂, Ta₂Ge at 1.1 Å, Ta₂ at 2.1 Å, which ranks 1.21 J/m² behind: electron barrier 2.66 eV, hole barrier 3.65 eV, dipole +1.39 eV and work of separation 1.30 J/m², with a bare work function of 4.93 eV for Ta₅Ge₃ and Ta–O nearest across (its joined cell's furthest atom, of O, moved 3.04 Å; less sure, for a rearranged joined cell and the start of a reaction or of mixing)"], "bonding": "shortest distance across 2.00 Å (Ta–O, the film's atom first); contacts within 1.17 times their covalent radii and 0.7 Å of both atoms' shortest: Ta–O 5.4 per nm² at 2.00–2.01 Å, Ge–Hf 2.7 per nm² at 2.79–2.83 Å, Ta–Hf 5.4 per nm² at 3.63–3.71 Å", "structure": {"cell_A": [[0.0, 5.152, 0.0], [-14.257, 0.0, 0.0], [0.0, 0.0, 48.0]], "symbols": "Hf O O Hf O O Hf O O Hf O O Hf O O Hf O O Hf O O Hf O O Hf O O Hf O O Hf O O Hf O O Hf O O Hf O O Hf O O Hf O O Hf O O Hf O O Hf O O Hf O O Hf O O Hf O O Hf O O Hf O O Hf O O Hf O O Hf O O Hf O O Hf O O Hf O O Hf O O Hf O O Hf O O Hf O O Hf O O Hf O O Hf O O Hf O O Hf O O Hf O O Hf O O Hf O O Hf O O Hf O O Ge Ge Ta Ta Ge Ta Ta Ta Ta Ge Ge Ta Ta Ge Ta Ta Ge Ge Ta Ta Ge Ta Ta Ta Ta Ge Ge Ta Ta Ge Ta Ta Ge Ge Ta Ta Ge Ta Ta Ta Ta Ge Ge Ta Ta Ge Ta Ta Ge Ge Ta Ta Ge Ta Ta Ta Ta Ge Ge Ta Ta Ge Ta Ta", "substrate_atoms": 132, "positions_from_the_learned_potential_A": [[-10.69, 2.05, 7.59], [-8.91, 0.91, 7.25], [-8.91, 3.34, 7.32], [-8.91, 4.68, 8.86], [-10.69, 0.69, 9.1], [-10.69, 3.31, 9.15], [-10.69, 2.52, 11.08], [-8.91, 1.57, 11.07], [-8.91, 4.14, 10.92], [-8.91, 0.0, 12.76], [-10.69, 1.04, 12.76], [-10.69, 3.61, 12.76], [-10.69, 2.58, 14.54], [-8.91, 1.54, 14.54], [-8.91, 4.11, 14.54], [-8.91, 0.0, 16.32], [-10.69, 1.04, 16.32], [-10.69, 3.61, 16.32], [-10.69, 2.58, 18.1], [-8.91, 1.54, 18.1], [-8.91, 4.11, 18.1], [-8.91, 0.0, 19.89], [-10.69, 1.04, 19.89], [-10.69, 3.61, 19.89], [-10.7, 2.58, 21.64], [-8.96, 1.48, 21.78], [-8.85, 4.07, 21.65], [-8.96, 5.15, 23.46], [-10.84, 1.07, 23.56], [-10.5, 3.64, 23.49], [-10.69, 2.48, 25.22], [-8.93, 1.38, 25.06], [-8.92, 3.87, 25.58], [-7.13, 2.05, 7.59], [-5.35, 0.91, 7.25], [-5.35, 3.34, 7.32], [-5.35, 4.68, 8.86], [-7.13, 0.69, 9.1], [-7.13, 3.31, 9.15], [-7.13, 2.52, 11.08], [-5.35, 1.57, 11.07], [-5.35, 4.14, 10.92], [-5.35, 0.0, 12.76], [-7.13, 1.04, 12.76], [-7.13, 3.61, 12.76], [-7.13, 2.58, 14.54], [-5.35, 1.54, 14.54], [-5.35, 4.11, 14.54], [-5.35, 0.0, 16.32], [-7.13, 1.04, 16.32], [-7.13, 3.61, 16.32], [-7.13, 2.58, 18.1], [-5.35, 1.54, 18.1], [-5.35, 4.11, 18.1], [-5.35, 0.0, 19.89], [-7.13, 1.04, 19.89], [-7.13, 3.61, 19.89], [-7.12, 2.59, 21.65], [-5.3, 1.49, 21.78], [-5.41, 4.08, 21.66], [-5.3, 5.14, 23.5], [-7.13, 1.03, 23.38], [-7.13, 3.68, 23.52], [-7.15, 2.37, 25.03], [-5.34, 1.42, 25.05], [-5.3, 3.91, 25.57], [-3.56, 2.05, 7.59], [-1.78, 0.91, 7.25], [-1.78, 3.34, 7.32], [-1.78, 4.68, 8.86], [-3.56, 0.69, 9.1], [-3.57, 3.31, 9.15], [-3.56, 2.52, 11.08], [-1.78, 1.57, 11.07], [-1.78, 4.14, 10.92], [-1.78, 0.0, 12.76], [-3.56, 1.04, 12.76], [-3.56, 3.61, 12.76], [-3.56, 2.58, 14.54], [-1.78, 1.54, 14.54], [-1.78, 4.11, 14.54], [-1.78, 0.0, 16.32], [-3.56, 1.04, 16.32], [-3.56, 3.61, 16.32], [-3.56, 2.58, 18.1], [-1.78, 1.54, 18.1], [-1.78, 4.11, 18.1], [-1.78, 0.0, 19.89], [-3.56, 1.04, 19.89], [-3.56, 3.61, 19.89], [-3.56, 2.58, 21.64], [-1.76, 1.51, 21.68], [-1.88, 4.09, 21.69], [-1.77, 5.01, 23.5], [-3.42, 1.05, 23.58], [-3.75, 3.62, 23.48], [-3.56, 2.47, 25.22], [-1.76, 1.26, 25.63], [-1.77, 3.7, 25.05], [-0.0, 2.05, 7.59], [-12.48, 0.91, 7.25], [-12.48, 3.34, 7.32], [-12.47, 4.68, 8.86], [-14.26, 0.69, 9.1], [-0.0, 3.31, 9.15], [-14.25, 2.52, 11.08], [-12.47, 1.57, 11.07], [-12.48, 4.14, 10.92], [-12.47, 0.0, 12.76], [0.0, 1.04, 12.76], [0.0, 3.61, 12.76], [0.0, 2.58, 14.54], [-12.47, 1.54, 14.54], [-12.47, 4.11, 14.54], [-12.47, 0.0, 16.32], [0.0, 1.04, 16.32], [0.0, 3.61, 16.32], [0.0, 2.58, 18.1], [-12.47, 1.54, 18.1], [-12.47, 4.11, 18.1], [-12.47, 0.0, 19.89], [0.0, 1.04, 19.89], [0.0, 3.61, 19.89], [-0.0, 2.52, 21.57], [-12.5, 1.52, 21.67], [-12.36, 4.1, 21.7], [-12.49, 5.01, 23.51], [-14.26, 1.03, 23.63], [-14.25, 3.65, 23.29], [-14.26, 2.56, 25.05], [-12.48, 1.26, 25.63], [-12.48, 3.7, 25.05], [-10.68, 2.56, 40.75], [-10.67, 5.13, 40.75], [-5.67, 1.27, 39.64], [-8.56, 1.27, 39.64], [-7.11, 3.85, 39.61], [-9.6, 3.85, 38.56], [-4.63, 3.84, 38.56], [-7.11, 2.56, 37.17], [-7.11, 5.13, 37.17], [-4.73, 1.27, 37.17], [-9.49, 1.27, 37.17], [-4.61, 3.85, 35.71], [-9.62, 3.85, 35.72], [-7.11, 3.84, 34.79], [-8.55, 1.27, 34.66], [-5.68, 1.27, 34.66], [-10.68, 5.14, 33.6], [-10.68, 2.56, 33.6], [-5.68, 3.86, 32.55], [-8.55, 3.86, 32.56], [-7.11, 1.29, 32.42], [-9.62, 1.29, 31.46], [-4.61, 1.29, 31.46], [-7.12, 0.03, 30.04], [-7.11, 2.6, 30.06], [-4.76, 3.89, 30.05], [-9.48, 3.88, 30.06], [-4.52, 1.33, 28.59], [-9.7, 1.32, 28.59], [-7.11, 1.36, 27.67], [-8.64, 3.94, 27.53], [-5.59, 3.95, 27.52], [-3.55, 5.13, 40.75], [-3.54, 2.56, 40.75], [-12.8, 3.84, 39.64], [-1.43, 3.84, 39.64], [-14.24, 1.27, 39.61], [-2.47, 1.27, 38.56], [-11.76, 1.27, 38.56], [-14.24, 5.14, 37.17], [-14.24, 2.55, 37.17], [-11.86, 3.84, 37.17], [-2.37, 3.85, 37.17], [-11.74, 1.27, 35.71], [-2.49, 1.27, 35.72], [-14.24, 1.27, 34.79], [-1.42, 3.84, 34.66], [-12.8, 3.85, 34.66], [-3.55, 2.56, 33.6], [-3.55, 5.14, 33.6], [-12.81, 1.26, 32.56], [-1.42, 1.26, 32.57], [-14.24, 3.83, 32.42], [-2.5, 3.83, 31.47], [-11.73, 3.83, 31.47], [-14.24, 2.51, 30.07], [-14.24, 5.08, 30.04], [-11.87, 1.23, 30.08], [-2.35, 1.23, 30.08], [-11.67, 3.78, 28.6], [-2.56, 3.79, 28.61], [-14.24, 3.74, 27.65], [-1.5, 1.18, 27.59], [-12.74, 1.18, 27.59]], "relaxed_positions_A": [[-10.69, 2.05, 7.59], [-8.91, 0.91, 7.25], [-8.91, 3.34, 7.32], [-8.91, 4.68, 8.86], [-10.69, 0.69, 9.1], [-10.69, 3.31, 9.15], [-10.69, 2.52, 11.08], [-8.91, 1.57, 11.07], [-8.91, 4.14, 10.92], [-8.91, 0.0, 12.76], [-10.69, 1.04, 12.76], [-10.69, 3.61, 12.76], [-10.69, 2.58, 14.54], [-8.91, 1.54, 14.54], [-8.91, 4.11, 14.54], [-8.91, 0.0, 16.32], [-10.69, 1.04, 16.32], [-10.69, 3.61, 16.32], [-10.69, 2.58, 18.1], [-8.91, 1.54, 18.1], [-8.91, 4.11, 18.1], [-8.91, 0.0, 19.89], [-10.69, 1.04, 19.89], [-10.69, 3.61, 19.89], [-10.69, 2.57, 21.66], [-8.94, 1.53, 21.71], [-8.87, 4.12, 21.65], [-8.95, 5.07, 23.54], [-10.82, 1.03, 23.5], [-10.51, 3.59, 23.48], [-10.7, 2.43, 25.2], [-8.93, 1.37, 25.02], [-8.91, 3.85, 25.48], [-7.13, 2.05, 7.59], [-5.35, 0.91, 7.25], [-5.35, 3.34, 7.32], [-5.35, 4.68, 8.86], [-7.13, 0.69, 9.1], [-7.13, 3.31, 9.15], [-7.13, 2.52, 11.08], [-5.35, 1.57, 11.07], [-5.35, 4.14, 10.92], [-5.35, 0.0, 12.76], [-7.13, 1.04, 12.76], [-7.13, 3.61, 12.76], [-7.13, 2.58, 14.54], [-5.35, 1.54, 14.54], [-5.35, 4.11, 14.54], [-5.35, 0.0, 16.32], [-7.13, 1.04, 16.32], [-7.13, 3.61, 16.32], [-7.13, 2.58, 18.1], [-5.35, 1.54, 18.1], [-5.35, 4.11, 18.1], [-5.35, 0.0, 19.89], [-7.13, 1.04, 19.89], [-7.13, 3.61, 19.89], [-7.13, 2.56, 21.65], [-5.32, 1.55, 21.69], [-5.39, 4.13, 21.66], [-5.31, 5.05, 23.57], [-7.12, 0.97, 23.37], [-7.13, 3.62, 23.5], [-7.14, 2.32, 25.04], [-5.33, 1.38, 25.02], [-5.33, 3.87, 25.48], [-3.56, 2.05, 7.59], [-1.78, 0.91, 7.25], [-1.78, 3.34, 7.32], [-1.78, 4.68, 8.86], [-3.56, 0.69, 9.1], [-3.57, 3.31, 9.15], [-3.56, 2.52, 11.08], [-1.78, 1.57, 11.07], [-1.78, 4.14, 10.92], [-1.78, 0.0, 12.76], [-3.56, 1.04, 12.76], [-3.56, 3.61, 12.76], [-3.56, 2.58, 14.54], [-1.78, 1.54, 14.54], [-1.78, 4.11, 14.54], [-1.78, 0.0, 16.32], [-3.56, 1.04, 16.32], [-3.56, 3.61, 16.32], [-3.56, 2.58, 18.1], [-1.78, 1.54, 18.1], [-1.78, 4.11, 18.1], [-1.78, 0.0, 19.89], [-3.56, 1.04, 19.89], [-3.56, 3.61, 19.89], [-3.57, 2.57, 21.66], [-1.76, 1.55, 21.63], [-1.88, 4.13, 21.69], [-1.77, 5.01, 23.54], [-3.44, 1.02, 23.51], [-3.74, 3.59, 23.48], [-3.56, 2.43, 25.2], [-1.77, 1.22, 25.53], [-1.79, 3.67, 25.02], [-0.0, 2.05, 7.59], [-12.48, 0.91, 7.25], [-12.48, 3.34, 7.32], [-12.47, 4.68, 8.86], [-14.26, 0.69, 9.1], [-0.0, 3.31, 9.15], [-14.25, 2.52, 11.08], [-12.47, 1.57, 11.07], [-12.48, 4.14, 10.92], [-12.47, 0.0, 12.76], [0.0, 1.04, 12.76], [0.0, 3.61, 12.76], [0.0, 2.58, 14.54], [-12.47, 1.54, 14.54], [-12.47, 4.11, 14.54], [-12.47, 0.0, 16.32], [0.0, 1.04, 16.32], [0.0, 3.61, 16.32], [0.0, 2.58, 18.1], [-12.47, 1.54, 18.1], [-12.47, 4.11, 18.1], [-12.47, 0.0, 19.89], [0.0, 1.04, 19.89], [0.0, 3.61, 19.89], [-0.0, 2.54, 21.6], [-12.5, 1.56, 21.62], [-12.37, 4.13, 21.7], [-12.49, 5.01, 23.55], [-14.26, 1.05, 23.57], [-14.26, 3.66, 23.32], [-14.26, 2.54, 25.06], [-12.48, 1.22, 25.53], [-12.46, 3.67, 25.02], [-10.68, 2.52, 40.7], [-10.68, 5.1, 40.71], [-5.67, 1.23, 39.6], [-8.57, 1.23, 39.6], [-7.12, 3.81, 39.57], [-9.61, 3.81, 38.52], [-4.64, 3.81, 38.52], [-7.12, 2.53, 37.12], [-7.12, 5.09, 37.13], [-4.74, 1.24, 37.13], [-9.5, 1.24, 37.12], [-4.62, 3.81, 35.67], [-9.63, 3.82, 35.67], [-7.12, 3.81, 34.75], [-8.56, 1.24, 34.62], [-5.68, 1.24, 34.62], [-10.69, 5.1, 33.56], [-10.69, 2.53, 33.56], [-5.67, 3.83, 32.5], [-8.57, 3.83, 32.51], [-7.12, 1.26, 32.38], [-9.62, 1.26, 31.41], [-4.62, 1.26, 31.41], [-7.12, 0.0, 30.02], [-7.12, 2.58, 30.04], [-4.78, 3.87, 29.99], [-9.47, 3.87, 29.99], [-4.54, 1.33, 28.52], [-9.71, 1.33, 28.52], [-7.12, 1.33, 27.65], [-8.64, 3.95, 27.47], [-5.61, 3.95, 27.46], [-3.56, 5.1, 40.7], [-3.55, 2.52, 40.71], [-12.8, 3.81, 39.6], [-1.44, 3.81, 39.6], [-14.25, 1.24, 39.57], [-2.48, 1.24, 38.52], [-11.77, 1.23, 38.52], [-14.25, 5.1, 37.12], [-14.25, 2.52, 37.13], [-11.87, 3.81, 37.13], [-2.37, 3.81, 37.12], [-11.75, 1.24, 35.67], [-2.5, 1.24, 35.67], [-14.25, 1.24, 34.75], [-1.43, 3.81, 34.62], [-12.81, 3.82, 34.62], [-3.56, 2.53, 33.56], [-3.56, 5.1, 33.56], [-12.8, 1.22, 32.51], [-1.44, 1.22, 32.51], [-14.25, 3.79, 32.39], [-2.5, 3.8, 31.41], [-11.75, 3.8, 31.41], [-14.25, 2.47, 30.04], [-14.25, 5.05, 30.02], [-11.9, 1.19, 30.01], [-2.35, 1.19, 30.01], [-11.67, 3.72, 28.53], [-2.57, 3.72, 28.53], [-14.25, 3.71, 27.63], [-1.5, 1.1, 27.52], [-12.75, 1.1, 27.52]], "largest_force_eV_per_A": 0.076}, "run_times": ["structure search with the learned potential PET-MAD and D3 (196 atoms): 540 s on 16 vCPUs (AMD EPYC).", "r²SCAN+rVV10 potentials and edges of a bulk crystal in our DFT code (6 atoms): 4 s on 16 vCPUs (AMD EPYC).", "HSE06 band edges of a bulk crystal in our DFT code (6 atoms): 7 s on 16 vCPUs (AMD EPYC).", "r²SCAN+rVV10 relaxation of a slab in our DFT code, 7 runs (64 to 196 atoms): 149 to 2,893 s each on 16 vCPUs (AMD EPYC, Intel Xeon).", "r²SCAN+rVV10 single point of a slab in our DFT code, 7 runs (64 to 196 atoms): 57 to 1,544 s each on 16 vCPUs (AMD EPYC, Intel Xeon)."]}